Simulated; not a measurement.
{"formula": "V6InGe", "space_group": "Pm-3", "property": "Bader charges", "method": {"name": "r²SCAN, with Bader's analysis of the density", "program": "our DFT code", "known_error": "In our tests on over 100 crystals, our DFT code's and VASP's mean charges of an element differed by 0.01 e in the median, and by about 0.3 e at most, in perchlorates, where our DFT code's match a calculation with all the electrons."}, "notes": ["A Bader charge is not an oxidation state: in a salt it's usually smaller, and in an alloy it also counts how the atoms share the space.", "Our own script averages the atoms' charges, and gives any maximum of the density on a bond between two like atoms of a non-metal or metalloid to those atoms.", "Electrons between the atoms, as in an electride, count as an atom's unless the density has a maximum there.", "The remaining notes are on the crystal's structure and ground state.", "r²SCAN can give a metal moments that are too large, or that the real one lacks, and can choose the wrong order."], "caution": "The crystal's structure or ground state is in some doubt; see the notes after the results.", "structure": {"cell": {"a": 4.916}, "sites": [["V", "6f", 0.258, 0, 0.5], ["In", "1a", 0, 0, 0], ["Ge", "1b", 0.5, 0.5, 0.5]], "relaxed_in": "r²SCAN", "starting_structure": "a guess, made by putting other elements into another crystal's structure, and relaxing or resizing it with learned potentials"}, "values": {"mean_charges_e": {"V": 0.43, "In": -1.16, "Ge": -1.4}, "mean_basin_volumes_Å3": {"V": 12.9, "In": 21.1, "Ge": 20.1}}, "ground_state": {"method": "r²SCAN", "program": "our DFT code", "energy_above_hull_meV_per_atom": 67, "magnetic_order": "antiferromagnetic"}, "notes_on_the_results": {"notes": ["The remaining notes are on the crystal's structure and ground state.", "In its magnetic order, a distortion strains the crystal by up to 0.5% and shifts atoms by up to 0.05 Å, which is averaged out in the structure that is given."]}, "run_times": {"this_property": ["Our DFT code, r²SCAN single point with Bader charges (8 atoms, 686 k-points, spin-polarised): 67 s on 16 vCPUs (Intel Xeon)."]}}